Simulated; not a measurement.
{"formula": "Bi6CdNb3O18", "space_group": "P1", "property": "magnetic ground state among collinear orders", "method": {"name": "r²SCAN", "program": "dft", "known_error": "On insulators without a U in our tests, it told rightly whether a magnet has a net moment or is an antiferromagnet in 124 of 135, missed measured ordered moments by 0.4 μB on average, and gave an order to 9 of 22 that really have none. Its competing phases and elements may have used any of our builds. Put on one zero, their energies agreed within 0.13 meV per atom in nine of ten, but about one magnetic run in fifty ended in another state."}, "notes": ["The moments are spins alone, and a site's is that within a sphere whose radius is about 0.4 of its atom's shortest bond.", "A label such as Bi6 counts that element's sites, in the structure's order.", "The values with spin–orbit coupling rest on a further run, with no atom moved and the spins started along c. All the others leave it out.", "The gap of an oxide of Zn, Cd, In or tetravalent Sn in r²SCAN is often half the real one."], "caution": "Some of these results are doubtful; see the notes after them.", "values": {"magnetic_order": "ferromagnetic", "kind_of_order_is_decided_in_this_method": false, "net_moment_μB_per_formula_unit": 1.0, "magnetisation_T": 0.029, "site_moments_μB": {"Bi6": 0.09, "O3": 0.23, "O4": 0.04, "O8": 0.21, "O11": 0.05, "O13": 0.14, "O17": 0.04, "O18": 0.07}, "with_spin_orbit": {"sizes_of_spin_moments_μB": {"O": {"from": 0.0, "to": 0.22}}, "net_spin_moment_μB_per_formula_unit": 1.0}, "without_it_on_the_same_k_points": {"sizes_of_spin_moments_μB": {"O": {"from": 0.0, "to": 0.23}}, "net_spin_moment_μB_per_formula_unit": 1.0}, "list_of_orders": [{"order": "parallel spins", "energy_meV_per_magnetic_atom": 0}, {"order": "spins opposed in none of the O3–O8 pairs at 2.78 Å, none at 5.40 Å and all at 11.74 Å", "energy_meV_per_magnetic_atom": 0.0}, {"order": "spins opposed in none of the O3–O8 pairs at 2.78 Å, all at 5.40 Å and none at 11.74 Å", "energy_meV_per_magnetic_atom": 0.8}, {"order": "spins opposed in none of the O3–O8 pairs at 2.78 Å, all at 5.40 Å and all at 11.74 Å", "energy_meV_per_magnetic_atom": 0.8}, {"order": "spins opposed in all of the O3–O8 pairs at 2.78 Å, all at 5.40 Å and all at 11.74 Å", "energy_meV_per_magnetic_atom": 1.2}]}, "structure": {"cell": {"a": 5.468, "b": 5.571, "c": 13.48, "alpha": 89.48, "beta": 78.73, "gamma": 89.94}, "sites": [["Bi", "1a", 0, 0, 0], ["Bi", "1a", 0.0387, 0.5278, 0.804], ["Bi", "1a", 0.2772, 0.5615, 0.3966], ["Bi", "1a", 0.4235, 0.531, 0.0014], ["Bi", "1a", 0.5937, 0.0503, 0.8076], ["Bi", "1a", 0.7845, 0.0455, 0.3929], ["Cd", "1a", 0.8658, 0.6024, 0.2215], ["Nb", "1a", 0.1912, 0.1066, 0.5797], ["Nb", "1a", 0.3596, 0.1202, 0.2329], ["Nb", "1a", 0.6871, 0.6016, 0.5776], ["O", "1a", 0.0395, 0.1405, 0.7128], ["O", "1a", 0.0289, 0.6319, 0.0652], ["O", "1a", 0.0413, 0.3182, 0.3026], ["O", "1a", 0.1291, 0.8618, 0.2933], ["O", "1a", 0.2663, 0.3004, 0.9025], ["O", "1a", 0.3067, 0.8161, 0.9026], ["O", "1a", 0.3499, 0.1147, 0.0985], ["O", "1a", 0.3791, 0.1604, 0.4185], ["O", "1a", 0.3967, 0.4126, 0.5863], ["O", "1a", 0.4541, 0.9026, 0.5919], ["O", "1a", 0.484, 0.4456, 0.2444], ["O", "1a", 0.6636, 0.9704, 0.245], ["O", "1a", 0.6775, 0.6693, 0.4177], ["O", "1a", 0.7209, 0.6159, 0.7104], ["O", "1a", 0.7574, 0.3149, 0.8946], ["O", "1a", 0.8036, 0.8198, 0.8936], ["O", "1a", 0.9313, 0.3584, 0.53], ["O", "1a", 0.9735, 0.8725, 0.5319]], "relaxed_in": "r²SCAN", "starting_structure": "a guess, made by putting other elements into another crystal's structure, and relaxing or resizing it with learned potentials"}, "ground_state": {"method": "r²SCAN", "program": "dft", "energy_above_hull_meV_per_atom": 24}, "notes_on_the_results": {"notes": ["By their coarse meshes of k-points, the list's energies can be several meV off.", "The magnetic order is undecided, since the lowest states are too close to rank with confidence. One of them has opposed spins and no net moment, and the values are for another.", "This is the lowest state found from 17 collinear starts. The list's distances and energies, per magnetic atom, are from rougher runs with fewer k-points, on the structure relaxed from parallel spins. With the full k-points, and relaxed only where that promised a gain, the best other state lies within 0.1 meV per magnetic atom of it. The list leaves out further states, from +1.2 up. The atoms that count as magnetic here are 1/6 of the O."]}}